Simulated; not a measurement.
{"material": "P6/mmm AlB₂(10-12) on F-43m GaSb(110)", "family": "metals on semiconductors and insulators", "design": {"substrate": "GaSb", "film": "AlB2", "fit": 1}, "method": "One abrupt interface between two stoichiometric slabs in vacuum, at 0 K, with the film strained to the substrate. Indices are on the axes of each space group's standard setting. Each crystal was relaxed beforehand in r²SCAN+rVV10 in VASP. The learned potential PET-MAD ranked its faces and endings, and with D3 chose the arrangement, and but for magnetic metals and some other magnets set the film's thinning and inner displacements and each slab's far face, which DFT holds as they are. r²SCAN+rVV10 in our DFT code (PAW, 480 eV, dipole correction) relaxed up to 6 Å on each side of the interface, and the same atoms of each slab alone, for up to three pairs of endings. The values are those of the pair with the highest work of separation less the cost of its two cuts, which is the potential's less what the bare slabs gain in DFT. Band edges are those of the unstrained bulk crystals in HSE06, plus any spin–orbit shift from r²SCAN in VASP, lined up by the atoms' potentials in each slab's middle, and followed to the interface along any field there.", "check_against_measurements": {"summary": "The barriers were compared with published measurements on 249 pairs, whatever face was measured and with a pair's two barriers related by its measured gap, and were 0.45 eV off for electrons and 0.53 for holes (root mean square), with the largest misses on wide gaps. Their differences between two substrates under one metal beat predicting none, though for electrons only narrowly without the gaps of over 5 eV, but those between two metals on one substrate didn't: they were 0.44 eV off against 0.38, though 70% of those measured at 0.2 eV or more had the right sign. The works were compared with those of 62 pairs, mostly from liquid drops on ceramics or glass and then raised by 28% (the median by which the solid metals' calculated surface energies exceed their liquids' measured surface tensions), and were 0.76 J/m² too high on average, most of all on nitrides, SiC and diamond, and their differences were worse than predicting none (1.04 against 0.54 J/m²). The dipole is unchecked. Where two metals' barriers were calculated to differ by 0.65 eV or more, the measured difference was typically a third of that, so a ranking of metals is the calculation's, and may not hold in real contacts. The 25 electron barriers that were calculated at 0.6 eV or less, with 1.5 eV or more for holes, were 0.5 eV too low on average. About a fifth of the library was added after this comparison: most of its magnets, ordered alloys and semimetals, every crystal of over 24 atoms, and those with Pr, Nd or a noble gas. Eleven electron barriers with those metals, seven of them Cr's, were then 0.77 eV off, or 0.43 without Cr on BN, which was 2.2 eV too low. Three more were stopped unfinished.", "properties": {"electron barrier": {"bar": "missed, with an error in a change of substrate of 0.63 eV, against a bar of 0.40 and 1.31 for predicting no change", "least_change_taken_as_resolved": "0.65 eV"}, "hole barrier": {"bar": "missed, with an error in a change of substrate of 0.80 eV, against a bar of 0.40 and 1.71 for predicting no change", "least_change_taken_as_resolved": "0.8 eV"}}, "failed": {"a barrier's change between two metals on one substrate": "an error of 0.44 eV, against a bar of 0.40 and 0.38 for predicting no change", "work of separation": "an error in a change of 1.04 J/m², against a bar of 0.45 and 0.54 for predicting no change"}}, "known_limit": "Against measurements of liquid metals on crystals with a gap, this method's works of separation did worse than predicting no change. They are those of ideal, clean faces, and can be many times the measured ones, above all on diamond, SiC and nitrides. Our DFT code often warns that a k-mesh, which is shifted off Γ, lacks the crystal's symmetry. For 107 bulk crystals with that warning, the HSE06 gaps were within 0.1 eV of VASP's. Its effect on the slabs is untested.", "warnings": ["Nothing tests how far the two crystals would react in time, or whether this interface could be grown. Other faces, endings or oxygen contents can give very different values."], "caution": "Some of these results are doubtful; see the notes after them.", "substrate": {"formula": "GaSb", "space_group": "F-43m", "lattice_lengths_A": [6.11, 6.11, 6.11], "face": "(110)", "cells_in_the_ending": 1, "outer_planes_before_relaxing": "GaSb, GaSb at 2.2 Å", "on_the_relaxed_bare_face": "each element's outermost atom lies at a depth of 0.0 Å for Sb and 0.8 Å for Ga", "hse06_gap_eV": 0.61, "r2scan_rvv10_gap_without_spin_orbit_coupling_eV": 0.49, "spin_orbit_coupling_included": true, "bare_ionisation_energy_eV": 4.56, "bare_electron_affinity_eV": 3.95}, "film": {"formula": "AlB2", "space_group": "P6/mmm", "lattice_lengths_A": [2.988, 2.988, 3.265], "face": "(10-12)", "cells_in_the_ending": 1, "outer_planes_before_relaxing": "B, B at 0.5 Å, Al at 0.9 Å, B at 1.4 Å", "on_the_relaxed_bare_face": "each element's outermost atom lies at a depth of 0.0 Å for B and 0.4 Å for Al", "note": "The lattice lengths are the unstrained crystal's, and the bare levels the strained film's.", "bare_work_function_eV": 5.05}, "fit": "3 cells of AlB₂(10-12) on 2 of GaSb(110), with [10-1-1] along [001], in 52.8 Å² and 116 atoms; the film is strained by −0.2% and −3.6% in the plane and +0.9% along its normal", "values": {"electron_barrier_eV": 0.25, "hole_barrier_eV": 0.36, "work_of_separation_J_per_m2": 1.07, "shortest_distance_across_A": 2.25, "interface_dipole_eV": 0.85}, "standard_errors": {"electron_barrier_eV": 0.2, "hole_barrier_eV": 0.2, "interface_dipole_eV": 0.2}, "definitions": {"electron_barrier_eV": "The substrate's conduction edge less the Fermi level.", "hole_barrier_eV": "The Fermi level less the substrate's valence edge.", "work_of_separation_J_per_m2": "The energy to part the interface into two relaxed slabs, with the film still strained.", "shortest_distance_across_A": "The shortest distance between an atom of the substrate and one of the film.", "interface_dipole_eV": "How far joining raises the film's levels against the substrate's, from where a common vacuum level puts them.", "standard_errors": "Rough allowances for tied endings, a field in a slab, charge in r²SCAN's bands or a semimetal's gap on the k-mesh. They aren't statistical, and leave out the method's own error."}, "search": ["the learned potential PET-MAD, with D3's dispersion, relaxed 32 placings of 2 pairs of endings, and has a work of separation of 1.35 J/m² for this one", "GaSb ends, before relaxing and in one cell of its face, in GaSb, GaSb at 2.2 Å", "AlB₂ ends, before relaxing and in one cell of its face, in B, B at 0.5 Å, Al at 0.9 Å, B at 1.4 Å"], "other_endings": ["in the same DFT with AlB₂ ending in Al, B at 0.5 Å, B at 0.9 Å, Al at 1.4 Å, which ranks 0.08 J/m² behind: electron barrier 0.41 eV, hole barrier 0.21 eV, dipole +0.13 eV and work of separation 1.15 J/m², with a bare work function of 4.49 eV for AlB₂ and B–Ga nearest across (its joined cell's furthest atom, of Ga, moved 0.37 Å)"], "bonding": "shortest distance across 2.25 Å (B–Ga, the film's atom first); contacts within 1.17 times their covalent radii and 0.7 Å of both atoms' shortest: B–Ga 7.6 per nm² at 2.25–2.33 Å, B–Sb 3.8 per nm² at 2.49 Å, Al–Sb 3.8 per nm² at 2.67 Å", "structure": {"cell_A": [[0.0, 6.11, 0.0], [-8.64, 0.0, 0.0], [0.0, 0.0, 48.0]], "symbols": "Ga Sb Ga Sb Ga Sb Ga Sb Ga Sb Ga Sb Ga Sb Ga Sb Ga Sb Ga Sb Ga Sb Ga Sb Ga Sb Ga Sb Ga Sb Ga Sb Ga Sb Ga Sb Ga Sb Ga Sb Ga Sb Ga Sb Al B B Al B B Al B B Al B B Al B B Al B B Al B B Al B B Al B B Al B B Al B B Al B B Al B B Al B B Al B B Al B B Al B B Al B B Al B B Al B B Al B B Al B B Al B B Al B B", "substrate_atoms": 44, "positions_from_the_learned_potential_A": [[-0.01, 0.46, 7.84], [-2.17, 1.74, 7.06], [-2.16, 3.03, 9.39], [-8.64, 4.57, 9.52], [-4.32, 0.01, 11.67], [-2.16, 1.55, 11.63], [-2.16, 3.05, 13.81], [-4.32, 4.58, 13.81], [-4.32, 0.0, 15.97], [-2.16, 1.53, 15.97], [-2.16, 3.05, 18.13], [-4.32, 4.58, 18.13], [-4.32, 0.0, 20.29], [-2.16, 1.53, 20.29], [-2.16, 3.05, 22.45], [-4.32, 4.58, 22.45], [-4.31, 0.02, 24.61], [-2.13, 1.5, 24.58], [-2.13, 3.11, 26.66], [-4.31, 4.58, 26.75], [-4.28, 5.78, 29.13], [-2.34, 1.56, 28.8], [-4.33, 0.46, 7.84], [-6.49, 1.74, 7.06], [-6.48, 3.03, 9.39], [-4.32, 4.57, 9.52], [-8.64, 0.01, 11.67], [-6.48, 1.55, 11.63], [-6.48, 3.05, 13.81], [0.0, 4.58, 13.81], [0.0, 0.0, 15.97], [-6.48, 1.53, 15.97], [-6.48, 3.05, 18.13], [0.0, 4.58, 18.13], [0.0, 0.0, 20.29], [-6.48, 1.53, 20.29], [-6.48, 3.05, 22.45], [0.0, 4.58, 22.45], [-8.63, 6.06, 24.66], [-6.49, 1.51, 24.58], [-6.49, 3.11, 26.67], [-8.63, 4.63, 26.92], [-8.59, 5.56, 29.6], [-6.23, 1.56, 28.8], [-8.6, 5.06, 40.94], [-8.59, 1.27, 40.28], [-7.15, 0.52, 39.95], [-7.16, 2.82, 39.82], [-7.15, 5.1, 39.07], [-5.71, 4.37, 38.61], [-8.59, 0.63, 38.13], [-8.59, 2.94, 37.66], [-7.15, 2.21, 37.18], [-7.15, 4.5, 36.77], [-7.15, 0.72, 36.3], [-5.71, 6.09, 35.84], [-8.59, 2.31, 35.38], [-8.59, 4.62, 34.94], [-7.14, 3.9, 34.44], [-7.14, 0.09, 34.01], [-7.14, 2.42, 33.58], [-5.71, 1.68, 33.1], [-8.59, 4.05, 32.64], [-8.59, 0.21, 32.25], [-7.16, 5.62, 31.69], [-7.23, 1.8, 31.25], [-7.17, 4.11, 30.8], [-5.75, 3.35, 30.35], [-2.84, 5.06, 40.94], [-2.83, 1.27, 40.28], [-1.39, 0.52, 39.95], [-1.4, 2.82, 39.82], [-1.39, 5.1, 39.07], [-8.59, 4.37, 38.61], [-2.83, 0.63, 38.13], [-2.83, 2.94, 37.66], [-1.39, 2.21, 37.18], [-1.39, 4.5, 36.77], [-1.39, 0.72, 36.3], [-8.59, 6.09, 35.84], [-2.83, 2.31, 35.38], [-2.83, 4.63, 34.93], [-1.39, 3.9, 34.44], [-1.41, 0.09, 34.01], [-1.4, 2.42, 33.58], [-8.59, 1.66, 33.17], [-2.86, 4.05, 32.52], [-2.83, 0.23, 32.15], [-1.39, 5.62, 31.69], [-1.32, 1.8, 31.25], [-1.38, 4.11, 30.79], [-8.6, 3.32, 30.58], [-5.72, 5.06, 40.94], [-5.71, 1.27, 40.28], [-4.27, 0.52, 39.95], [-4.28, 2.82, 39.82], [-4.27, 5.1, 39.07], [-2.83, 4.37, 38.61], [-5.71, 0.63, 38.13], [-5.71, 2.94, 37.66], [-4.27, 2.21, 37.18], [-4.27, 4.5, 36.77], [-4.27, 0.72, 36.3], [-2.83, 6.09, 35.84], [-5.71, 2.31, 35.38], [-5.71, 4.63, 34.93], [-4.27, 3.93, 34.4], [-4.27, 0.11, 33.97], [-4.27, 2.45, 33.52], [-2.83, 1.68, 33.09], [-5.69, 4.05, 32.52], [-5.71, 0.23, 32.16], [-4.27, 5.66, 31.55], [-4.28, 1.83, 31.18], [-4.28, 4.12, 30.62], [-2.8, 3.36, 30.35]], "relaxed_positions_A": [[-0.01, 0.46, 7.84], [-2.17, 1.74, 7.06], [-2.16, 3.03, 9.39], [-8.64, 4.57, 9.52], [-4.32, 0.01, 11.67], [-2.16, 1.55, 11.63], [-2.16, 3.05, 13.81], [-4.32, 4.58, 13.81], [-4.32, 0.0, 15.97], [-2.16, 1.53, 15.97], [-2.16, 3.05, 18.13], [-4.32, 4.58, 18.13], [-4.32, 0.0, 20.29], [-2.16, 1.53, 20.29], [-2.16, 3.05, 22.45], [-4.32, 4.58, 22.45], [-4.31, -0.0, 24.62], [-2.14, 1.49, 24.58], [-2.14, 3.06, 26.69], [-4.31, 4.55, 26.76], [-4.28, 5.8, 29.11], [-2.26, 1.46, 28.8], [-4.33, 0.46, 7.84], [-6.49, 1.74, 7.06], [-6.48, 3.03, 9.39], [-4.32, 4.57, 9.52], [-8.64, 0.01, 11.67], [-6.48, 1.55, 11.63], [-6.48, 3.05, 13.81], [0.0, 4.58, 13.81], [0.0, 0.0, 15.97], [-6.48, 1.53, 15.97], [-6.48, 3.05, 18.13], [0.0, 4.58, 18.13], [0.0, 0.0, 20.29], [-6.48, 1.53, 20.29], [-6.48, 3.05, 22.45], [0.0, 4.58, 22.45], [-8.63, 6.06, 24.67], [-6.48, 1.5, 24.58], [-6.48, 3.06, 26.69], [-8.63, 4.58, 26.91], [-8.6, 5.41, 29.54], [-6.31, 1.45, 28.8], [-8.6, 5.11, 40.96], [-8.6, 1.32, 40.29], [-7.16, 0.58, 39.96], [-7.16, 2.88, 39.84], [-7.16, 5.16, 39.09], [-5.72, 4.42, 38.62], [-8.6, 0.69, 38.15], [-8.59, 2.99, 37.67], [-7.16, 2.26, 37.19], [-7.16, 4.56, 36.79], [-7.16, 0.78, 36.32], [-5.72, 6.15, 35.85], [-8.6, 2.37, 35.39], [-8.6, 4.68, 34.93], [-7.15, 3.95, 34.46], [-7.14, 0.13, 33.99], [-7.15, 2.47, 33.57], [-5.71, 1.73, 33.09], [-8.6, 4.11, 32.63], [-8.6, 0.24, 32.23], [-7.16, 5.65, 31.68], [-7.23, 1.84, 31.28], [-7.16, 4.12, 30.79], [-5.76, 3.33, 30.35], [-2.84, 5.11, 40.96], [-2.84, 1.32, 40.29], [-1.4, 0.58, 39.96], [-1.4, 2.88, 39.84], [-1.39, 5.16, 39.09], [-8.6, 4.42, 38.62], [-2.84, 0.69, 38.15], [-2.83, 2.99, 37.67], [-1.4, 2.26, 37.19], [-1.4, 4.56, 36.79], [-1.4, 0.78, 36.32], [-8.6, 6.15, 35.85], [-2.84, 2.37, 35.39], [-2.84, 4.69, 34.92], [-1.41, 3.95, 34.46], [-1.41, 0.13, 33.99], [-1.41, 2.47, 33.57], [-8.6, 1.69, 33.18], [-2.85, 4.09, 32.48], [-2.84, 0.26, 32.15], [-1.4, 5.65, 31.68], [-1.33, 1.84, 31.27], [-1.4, 4.12, 30.79], [-8.6, 3.32, 30.58], [-5.72, 5.11, 40.96], [-5.72, 1.32, 40.29], [-4.28, 0.58, 39.96], [-4.28, 2.88, 39.84], [-4.28, 5.16, 39.09], [-2.84, 4.42, 38.62], [-5.72, 0.69, 38.15], [-5.71, 2.99, 37.67], [-4.28, 2.26, 37.19], [-4.28, 4.56, 36.79], [-4.28, 0.78, 36.32], [-2.84, 6.15, 35.85], [-5.72, 2.37, 35.39], [-5.71, 4.69, 34.92], [-4.28, 3.97, 34.43], [-4.28, 0.15, 33.96], [-4.28, 2.5, 33.52], [-2.84, 1.73, 33.08], [-5.7, 4.09, 32.48], [-5.72, 0.26, 32.15], [-4.28, 5.67, 31.55], [-4.28, 1.86, 31.18], [-4.28, 4.1, 30.58], [-2.8, 3.33, 30.34]], "largest_force_eV_per_A": 0.032}, "notes_on_the_results": {"warnings": ["The Fermi level has reached r²SCAN's own conduction band, whose carriers hold it back, so the barriers are less sure. The edges are read just behind the relaxed atoms."]}, "run_times": ["structure search with the learned potential PET-MAD and D3 (116 atoms): 183 s on 16 vCPUs (AMD EPYC).", "r²SCAN+rVV10 potentials and edges of a bulk crystal in our DFT code (2 atoms): 4 s on 16 vCPUs (AMD EPYC).", "HSE06 band edges of a bulk crystal in our DFT code (2 atoms): 8 s on 16 vCPUs (AMD EPYC).", "r²SCAN+rVV10 relaxation of a slab in our DFT code, 5 runs (44 to 116 atoms): 65 to 229 s each on 16 vCPUs (AMD EPYC, Intel Xeon).", "r²SCAN+rVV10 single point of a slab in our DFT code, 5 runs (44 to 116 atoms): 41 to 256 s each on 16 vCPUs (Intel Xeon)."]}